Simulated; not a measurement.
{"formula": "LaPd3P", "space_group": "Aea2", "property": "plasma frequency and Fermi velocity", "method": {"name": "r²SCAN", "program": "The DFT code and BoltzTraP2 26.3.1", "known_error": "In our tests on 28 metals, its plasma frequencies missed the measured ones by 13% in the median and were mostly too high, most of all in the magnets Fe and FeSn, at 1.7 and 2.6 times the measured."}, "notes": ["BoltzTraP2 interpolated the bands from 1658 irreducible k-points. The sums over the Fermi surface are at 300 K, without spin–orbit coupling. The plasma frequency is Drude's, unscreened. All electrons are taken to have one mean free path λ, which isn't calculated. Correlations that make electrons heavier are left out."], "values": {"plasma_frequency_eV": 2.07, "rms_fermi_velocity_1e5_m_per_s": 4.25, "resistivity_times_mean_free_path_1e-16_ohm_m2": 55.0, "lowest_plasma_frequency_eV": 2.01, "highest_plasma_frequency_eV": 2.2, "resistivity_times_mean_free_path_along_best_axis_1e-16_ohm_m2": 51.5, "resistivity_times_mean_free_path_along_worst_axis_1e-16_ohm_m2": 63.3}, "structure": {"cell": {"a": 9.033, "b": 9.138, "c": 9.085}, "sites": [["La", "4a", 0, 0, 0], ["La", "4a", 0, 0, 0.4587], ["Pd", "8b", 0.0518, 0.2261, 0.7161], ["Pd", "8b", 0.2182, 0.448, 0.2269], ["Pd", "8b", 0.2233, 0.2476, 0.9934], ["P", "8b", 0.1914, 0.1884, 0.2545]], "relaxed_in": "r²SCAN", "starting_structure": "a guess, made by putting other elements into another crystal's structure, and relaxing or resizing it with learned potentials"}, "ground_state": {"method": "r²SCAN", "program": "dft", "energy_above_hull_meV_per_atom": 0, "magnetic_order": "none"}, "notes_on_the_results": {"notes": ["The plasma frequency is 2.20 eV along a, 2.01 along c and 2.01 along b, with a root mean square of 2.07. On their own k-mesh, these sums have 0.17 states per eV and atom at the Fermi level.", "The resistivity times λ is 51.5 × 10⁻¹⁶ Ω m² along b, 51.6 along a and 63.3 along c, with a harmonic mean of 55.0."]}, "run_times": {"this_property": ["r²SCAN single point with band energies, 11 runs (20 atoms, 108 k-points): from 18 s (bands at 42 k-points) to 4.3 min (bands at 553 k-points) on 16 vCPUs, summing to 28 min.", "BoltzTraP2, band interpolation and Boltzmann transport, 5 runs (20 atoms, 6 bands): from 3 s (42 irreducible k-points) to 25 s (1,658 irreducible k-points) on 4 vCPUs (AMD EPYC), summing to 41 s.", "Together these used 7.6 vCPU-hours."]}}